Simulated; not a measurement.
{"reaction": "ScCl3 + HI → ScCl2I + HCl", "what": "Protolysis in the gas: the I of HI takes the place of Cl on Sc, and that leaves with its H.", "about": "One reaction of two uncharged molecules in the gas. The first is a precursor for atomic layer or chemical vapour deposition, a fragment of one or the product of its earlier exchanges, and the other a co-reactant, etchant, by-product or radical that it may meet. Such reactions run where doses overlap, and are only analogues of those on a surface. The reaction was listed by rule, so the same pair may react faster in another way, and its molecules may never have been made. Each is taken as a monomer, though some, such as BH3 and many of Al's, dimerise. Formulas show which atoms are joined, and no multiple bonds.", "method": {"program": "PySCF 2.15.1, in Gaussian basis sets with density fitting. Elements beyond Kr have scalar-relativistic core potentials, and lighter ones no relativity.", "search": "The learned potential OrbMol-v2 searched each molecule's shapes, conformers and spins. It sought the path from random guesses with the bonds half made, and by drawing the free molecules together, and followed each saddle down on both sides. Isomers of one complex are taken to interconvert freely.", "structures": "The lowest few forms of each molecule and the lowest path's saddles were relaxed in ωB97X-D3(BJ), in def2-TZVP with def2-SVP on C and H. So were that path's intermediates, and the reactants' complex and the deepest one where the potential binds them by over 34 kJ/mol, in one whole spin. That functional also gave the harmonic vibrations (by finite differences), the dipoles, the Mayer bond orders and the Hirshfeld charges, whose free atoms are spherical, spin-restricted Hartree–Fock ones.", "energies": "Single points on those structures in def2-TZVPD, with no counterpoise correction. ωB97M-V is the main method, and each molecule has the spin that is lowest in it. Open shells are unrestricted, and so is a singlet saddle, pair's complex or molecule with a partly filled d shell, where ωB97X-D3(BJ) finds that lower. Those states were tested for stability only in that functional, from which the others start. The d⁰ molecules of Cr, Ru and Os were tested too, unless a doubt says otherwise, but are taken as open shells only where all four functionals prefer that by 8 kJ/mol or more, since exact exchange favours it. Other singlet molecules are restricted and untested. r²SCAN has no exact exchange, and usually puts barriers too low. Spin–orbit coupling is left out, but for the levels of free O, OH and halogen atoms, which are from separate first-order PBE0 runs in our DFT code.", "CCSD(T)": "On restricted Hartree–Fock orbitals with a frozen core, in def2-TZVPP, plus MP2's change on going to def2-QZVPP. It isn't extrapolated to a complete basis. Transition metals' outer s and p shells, and the d shells of Ga to Br and In to I, are correlated in these valence bases with no counterpoise correction, which overbinds their saddles and complexes (by up to 26 kJ/mol, or 39%, in a few tests in MP2).", "thermal_terms": "Ideal gases at 1 bar, of rigid rotors with unscaled harmonic vibrations, each in one conformer. The entropy of modes under about 100 cm⁻¹ is damped by Grimme's formula. All the methods share these terms.", "rates": "Transition-state theory from the free reactants over each saddle, with Eckart's tunnelling. That is in series with their meeting, as hard spheres 5 Å across, and with the products' parting, by detailed balance with such a meeting (or for a single product, with its falling apart at kT/h). They're forward rates, in the limit of high pressure, with any complex in a steady state. An error of 10 kJ/mol changes one eightfold at 300 °C. The shared entropies' error can be tenfold too, and isn't in the spread."}, "known_errors": ["Against measurements on small molecules, ωB97M-V missed three of our five marks. Its reaction enthalpies are off by 7 kJ/mol on average (8%) in 27 cases with no transition metal, which passed, and by 20 (24%) in 14 with one, which missed. Its 16 rates of abstraction are off threefold on average, which passed. Its 12 other rates are off twentyfold, and their changes between like cases by 106%, which missed. The worst are its only two of transition metals: Ti(NMe2)4 with NH3 is ten million times too slow, for no known reason, and Fe(CO)4 with H2, which changes spin, 20,000 times too fast. Its 20 activation energies are off by 7 kJ/mol (42%), which missed. In that order CCSD(T), which lacks that Ti case, is off by 6%, 16%, elevenfold, eightfold and 21%. Four more cases have no calculated rate. Nearly all the rates are of silanes and germanes, and none is of Mo, W, Ru, Rh or Ir, nor of an exchange between centres, a silylation, an addition to an oxo or a transfer of O.", "In 47 random cases with a rate, most of them small, a separate search from other random starts gave one over ten times higher in 1 (2%), by 300,000 times, and over ten times lower in 2.", "DFT refines only the potential's lowest saddle for a stage, unless that fails. "], "molecules": {"ScCl3": {"spin": "singlet", "reacting_bonds": ["Sc–Cl 2.27 Å, order 1.09"], "charges_e": ["Sc +0.70"], "dipole_D": 0.01, "symmetry_number": 6}, "HI": {"spin": "singlet", "reacting_bonds": ["H–I 1.61 Å, order 0.99"], "dipole_D": 0.51, "symmetry_number": 1}, "ScCl2I": {"spin": "singlet", "reacting_bonds": ["Sc–I 2.61 Å, order 1.16"], "charges_e": ["Sc +0.62"], "dipole_D": 0.21, "symmetry_number": 2}, "HCl": {"spin": "singlet", "reacting_bonds": ["H–Cl 1.28 Å, order 0.99"], "dipole_D": 1.26, "symmetry_number": 1}}, "reaction_enthalpy_at_298_K_kJ_mol": {"ωB97M-V": 13.4, "PW6B95-D3(BJ)": 10.2, "PBE0-D3(BJ)": 8.5, "r²SCAN-D4": 11.3, "CCSD(T)": 9.1, "range": "4.9 kJ/mol, 47% of their mean size", "signs": "agree"}, "of_which_zero_point_kJ_mol": 2.5, "reaction_entropy_at_298_K_J_mol_K": 5.9, "ωB97M-V_reaction_free_energy_at_1_bar_kJ_mol": {"100 °C": 11.3, "200 °C": 11.0, "300 °C": 10.6, "400 °C": 10.3}, "paths": [{"whole_spin": "singlet", "tries": 64, "path": "The lowest found. A lower one may exist.", "stages": [{"no_barrier": "On the potential the free reactants can fall together into the products' complex with no barrier. ωB97X-D3(BJ) single points at 20 places on that approach, from +0 to -78 kJ/mol over those molecules in their lowest spins, show none over 4 kJ/mol, though one between two of them wouldn't show, and that functional and basis tend to bind more than ωB97M-V does."}], "lowest_complexes_found": [{"what": "the reactants' complex", "enthalpy_over_the_free_reactants_at_298_K_kJ_mol": {"ωB97M-V": -53.6, "PW6B95-D3(BJ)": -55.1, "PBE0-D3(BJ)": -56.6, "r²SCAN-D4": -55.3, "range": "3.0 kJ/mol, 5% of their mean size", "signs": "agree"}, "entropy_at_298_K_J_mol_K": -117.4, "parting": ["Sc–Cl 2.28 Å, order 1.06", "H–I 1.61 Å, order 0.96"], "forming": ["Sc–I 2.90 Å, order 0.43", "H–Cl 4.07 Å, order 0.00"], "charge_on_the_first_reactants_atoms_e": -0.33}]}], "rates": {"no_saddle": "The methods enter only by the reaction's free energy, so their agreement says nothing of the rate's error.", "°C": [100, 200, 300, 400], "log10_rate_constant_cm3_per_molecule_and_s": {"ωB97M-V": [-11.0, -10.6, -10.3, -10.2], "PW6B95-D3(BJ)": [-10.6, -10.3, -10.1, -10.0], "PBE0-D3(BJ)": [-10.4, -10.1, -10.0, -9.9], "r²SCAN-D4": [-10.7, -10.4, -10.2, -10.0], "CCSD(T)": [-10.5, -10.2, -10.0, -9.9], "range": [0.6, 0.5, 0.3, 0.3]}, "ωB97M-V_log10_chance_per_collision": [-1.4, -1.1, -0.9, -0.7], "ωB97M-V_limited_at_300_°C_by": "the products' parting, so this is only a ceiling, and the need to line up can make the real rate far lower"}, "run_times": ["search over shapes, conformers and spins, with the learned potential OrbMol-v2, 4 runs (2 to 4 atoms): 7 to 13 s each on 4 vCPUs (AMD EPYC, Intel Xeon).", "ωB97X-D3(BJ) relaxations and vibrations, and single points in four functionals, in PySCF, 2 runs (4 atoms): 77 to 85 s each on 8 vCPUs (AMD EPYC).", "ωB97X-D3(BJ) relaxations and vibrations, and single points in four functionals, in PySCF, 2 runs (2 atoms): 8 to 11 s each on 4 vCPUs (AMD EPYC).", "search for a reaction's path, with the learned potential OrbMol-v2 (6 atoms): 121 s on 16 vCPUs (AMD EPYC).", "ωB97X-D3(BJ) single points along a path, in PySCF (6 atoms): 148 s on 8 vCPUs (AMD EPYC).", "ωB97X-D3(BJ) relaxation of a complex, its vibrations, and single points in four functionals, in PySCF (6 atoms): 300 s on 8 vCPUs (AMD EPYC).", "CCSD(T) in a triple-zeta basis, and MP2 in that and a quadruple-zeta one, in PySCF, 2 runs (4 atoms): 182 to 220 s each on 8 vCPUs (AMD EPYC, Intel Xeon).", "CCSD(T) in a triple-zeta basis, and MP2 in that and a quadruple-zeta one, in PySCF, 2 runs (2 atoms): 4 to 5 s each on 4 vCPUs (AMD EPYC)."]}